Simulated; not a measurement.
{"property": "how strain changes a point defect's energies", "host": "α-quartz", "formula": "SiO2", "defect": "N on a site of O paired with S on a site of O", "symbol": "N_O–S_O", "method": "Plane-wave PAW DFT, in a supercell of 144 sites with one k-point away from Γ, Gaussian smearing of 0.01 eV and no symmetry, at 0 K and without vibrations, dispersion or spin–orbit coupling. Each charge starts from its own lowest site, structure and spin, which a search of many sites, rebonded shapes and random moves had found in r²SCAN and HSE06, without strain and with an older build. HSE06 relaxed the atoms to 0.005 eV/Å without strain, and to 0.01 at each strain of the series. DD-r²SCAN and r²SCAN each moved the atoms again, without strain. Each method has its own lattice and elastic constants, and its cutoff's middle is 510 eV in HSE06, 570 eV in DD-r²SCAN and 570 eV in r²SCAN. DD-r²SCAN is a dielectric-dependent global hybrid on r²SCAN, whose 41.7% of exact exchange is the inverse of r²SCAN's optical permittivity. G₀W₀ gives only the slope of the host's gap, on r²SCAN's orbitals and lattice and among 4×4×2 k-points, and warned that its gap or screening isn't converged. Each relaxed cell was searched for lower electronic states, with an open shell's net spin held. A strained one starts from the unstrained structure and magnetic order, so another form may come lower under strain. Dipoles come from the stress less the perfect supercell's, averaged over the defect's own symmetry. Charged formation energies have Kumagai and Oba's correction, with r²SCAN's static permittivity and its slope in the strain. Their dipoles take the band edge's own slope, in place of the program's estimated offset.", "known_error": "Against measurements, and as a share of their mean size, HSE06 missed the volumes of 12 dopants in Si, Ge, GaAs and diamond by 20% on average, the pressure shifts of 16 levels in Si, Ge, GaAs and InP by 19%, and the traceless dipoles of 6 defects in Si and diamond by 26%, with every clear sign right. Most of those levels' shifts are largely the band's own. No other host was checked, and so no oxide or nitride.", "definitions": "Strain and stress are positive in tension. The conventional cell's a lies along x and its b in the plane of x and y, and tensors are listed as xx, yy, zz, yz, xz and xy. The elastic dipole is minus the formation energy's slope in the strain, with the atoms' chemical potentials fixed. The relaxation volume is that energy's slope in the pressure, where 1 Å³ is 6.24 meV/GPa. It's the crystal's change of volume at a fixed number of sites. An atom's listed neighbours are only its nearest, and may leave out bonds that are over about a tenth longer. A charged defect's values depend on where its electrons go, and have the Fermi level tied to the valence band's top unless they name the conduction band. Where a strain splits either edge, dipoles and slopes take its mean, while the series takes the highest valence state and the lowest conduction one. Under biaxial strain the crystal is a film on the named plane with a free face, and under uniaxial stress a bar along the named direction with free sides, both by linear elasticity. Slopes are for the printed orientation under each equivalent plane or direction. The series takes at each sign the one that lowers the energy most, as if the defect could turn. Each charge is oriented and turned by itself, so the difference of two charges' printed slopes needn't be a level's. The values hold only for the printed form and its copies under the host's symmetry. Any form on an unlike site or along an unlike bond wasn't strained, though it can lie close in energy and have slopes of the other sign.", "notes": ["In this host relaxation volumes, and the slopes that follow from them, can depend on the supercell's size. In r²SCAN a larger supercell changed 5 of 14 tested states' relaxation volumes in this host by 12 to 26%.", "A charged state's volume from the pressure series' energies is rough in this host. A level that involves a strongly relaxed state can depend on the cell. ", "By the search it can also take the charge +2 and +3, at which it wasn't strained.", "All the methods share a supercell and k-point that needn't have the host's symmetry. Where an unpaired electron has nearly equal orbitals to choose from, that can pick one or turn the dipole."], "host_crystal": {"space_group": "P3_221", "a_b_c_Å": {"HSE06": [4.982, 4.982, 5.467], "DD-r²SCAN": [4.904, 4.904, 5.392], "r²SCAN": [4.919, 4.919, 5.416]}, "volume_per_atom_Å3": {"HSE06": 13.06, "DD-r²SCAN": 12.48, "r²SCAN": 12.61}, "bulk_modulus_GPa": {"HSE06": 32, "DD-r²SCAN": 36, "r²SCAN": 38}, "elastic_constants_in_HSE06_GPa": {"C11": 87, "C12": -3, "C13": 7, "C14": 20, "C24": -20, "C33": 94, "C44": 55, "C56": 20, "C66": 45}, "band_gap_eV": {"HSE06": 7.7, "DD-r²SCAN": 10.63, "r²SCAN": 6.61}, "gap_under_pressure_meV_per_GPa": {"HSE06": 105.0, "DD-r²SCAN": 129.0, "r²SCAN": 93.1, "G₀W₀": 77.2}, "dipole_to_add_per_unit_charge_for_the_conduction_band_in_HSE06_eV": [3.5, 3.5, 3.0, 0.0, 0.0, 0.0]}, "states": [{"charge": 1, "net_spin_μB": 0, "structure_in_HSE06": {"point_group_within_0.1_Å": "1", "in_words": "One N lies between the sites, with 1 S at 1.74 Å and 2 Si at 1.77 to 1.79 Å. One S lies between the sites, with 1 N at 1.74 Å and 1 Si at 2.19 Å. A site of O, which in the perfect crystal has 2 neighbours at a mean 1.61 Å, is empty, with 2 Si at 1.75 to 1.82 Å from its middle. A site of O, which in the perfect crystal has 2 neighbours at a mean 1.61 Å, is empty, with 1 Si at 1.64 Å and 1 Si at 2.08 Å from its middle. The host's other largest moves are O by 0.58 Å, O by 0.57 Å, Si by 0.47 Å and O by 0.42 Å.", "nearest_atoms_Å": ["N 0.58 0.08 -0.37", "S -0.86 0.11 0.59", "Si -2.88 -0.74 -0.17", "Si 0.35 1.19 -1.75", "Si 1.83 -1.07 0.15", "Si -0.18 -1.25 2.18", "O 1.62 1.82 -2.52", "O 1.10 -1.81 1.41", "O 0.03 -0.18 3.33"]}, "Bader_charges_and_volumes_in_HSE06": "N -1.83 e and 16.7 Å³; S -0.43 e and 22.5 Å³; the perfect host's O -1.68 e and 18.2 Å³; the perfect host's Si +3.35 e and 2.7 Å³", "elastic_dipole_eV": {"HSE06": [-6.3, -2.3, 1.8, 3.2, 3.1, -2.0], "DD-r²SCAN": [-5.1, -1.2, 3.5, 2.8, 3.3, -1.8], "r²SCAN": [-4.1, -0.4, 4.2, 2.7, 3.4, -1.8]}, "relaxation_volume_Å3": {"HSE06": -12.9, "DD-r²SCAN": -5.7, "r²SCAN": -2.1}, "relaxation_volume_with_the_Fermi_level_at_the_conduction_band_Å3": {"HSE06": 4.0, "DD-r²SCAN": 15.0, "r²SCAN": 12.8}, "slopes_of_the_formation_energy": {"meV_per_%_of_biaxial_strain": {"(0 0 1)": {"HSE06": 89, "DD-r²SCAN": 69, "r²SCAN": 55}}, "meV_per_%_of_strain_under_uniaxial_stress": {"[1 0 0]": {"HSE06": 76, "DD-r²SCAN": 63, "r²SCAN": 54}, "[1 1 0]": {"HSE06": 54, "DD-r²SCAN": 43, "r²SCAN": 35}, "[0 1 0]": {"HSE06": -2, "DD-r²SCAN": -18, "r²SCAN": -21}}}}, {"charge": 0, "net_spin_μB": 1, "structure_in_HSE06": {"point_group_within_0.04_Å": "1", "in_words": "One N has 2 Si at 1.69 to 1.70 Å, and lies 0.38 Å from a site of O, which in the perfect crystal has 2 neighbours at a mean 1.61 Å. One S has 2 Si at 2.10 Å, and lies 0.63 Å from a site of O, which in the perfect crystal has 2 neighbours at a mean 1.61 Å. The host's other largest moves are O by 0.40 Å. The largest moments, in μB, are 0.67 on N and 0.13 on S.", "nearest_atoms_Å": ["S 0.35 0.38 -1.35", "N -0.35 -0.52 1.22", "Si -1.28 0.04 -0.06", "Si 0.36 -1.98 1.73", "Si 0.47 2.36 -2.02", "O 1.92 2.33 -2.72"]}, "Bader_charges_and_volumes_in_HSE06": "N -1.71 e and 19.2 Å³; S -1.35 e and 29.1 Å³", "elastic_dipole_eV": {"HSE06": [3.2, 6.1, 2.4, -3.0, -0.2, 1.2], "DD-r²SCAN": [3.8, 7.5, 3.6, -3.2, -0.4, 1.2], "r²SCAN": [4.0, 7.0, 3.3, -2.5, -0.6, 1.2]}, "relaxation_volume_Å3": {"HSE06": 20.0, "DD-r²SCAN": 22.4, "r²SCAN": 20.5}, "slopes_of_the_formation_energy": {"meV_per_%_of_biaxial_strain": {"(0 0 1)": {"HSE06": -89, "DD-r²SCAN": -106, "r²SCAN": -102}}, "meV_per_%_of_strain_under_uniaxial_stress": {"[1 0 0]": {"HSE06": -39, "DD-r²SCAN": -37, "r²SCAN": -34}, "[1 1 0]": {"HSE06": -56, "DD-r²SCAN": -63, "r²SCAN": -60}, "[0 1 0]": {"HSE06": -33, "DD-r²SCAN": -36, "r²SCAN": -33}}}}, {"charge": -1, "net_spin_μB": 0, "structure_in_HSE06": {"point_group_within_0.1_Å": "1", "in_words": "One N has 2 Si at 1.61 to 1.62 Å, and lies 0.28 Å from a site of O, which in the perfect crystal has 2 neighbours at a mean 1.61 Å. One S has 2 Si at 2.06 to 2.15 Å, and lies 0.66 Å from a site of O, which in the perfect crystal has 2 neighbours at a mean 1.61 Å. The host's other largest moves are O by 0.46 Å, O by 0.36 Å and O by 0.36 Å.", "nearest_atoms_Å": ["N 0.11 1.35 -0.91", "S -0.22 -1.27 0.91", "Si 0.80 -0.05 -0.53", "Si -0.79 1.91 -2.13", "Si -1.98 -0.37 1.47", "O 0.98 -1.15 -1.74", "O -2.76 -1.60 2.18", "O -4.38 -1.53 4.21"]}, "Bader_charges_and_volumes_in_HSE06": "N -2.32 e and 22.7 Å³; S -1.46 e and 29.6 Å³", "elastic_dipole_eV": {"HSE06": [7.4, 3.3, 3.6, 0.3, -2.6, -1.7], "DD-r²SCAN": [8.5, 4.0, 4.4, -0.3, -2.8, -1.8], "r²SCAN": [8.5, 4.2, 4.7, -0.6, -2.7, -1.7]}, "relaxation_volume_Å3": {"HSE06": 24.3, "DD-r²SCAN": 25.7, "r²SCAN": 24.7}, "relaxation_volume_with_the_Fermi_level_at_the_conduction_band_Å3": {"HSE06": 7.5, "DD-r²SCAN": 5.0, "r²SCAN": 9.8}, "slopes_of_the_formation_energy": {"meV_per_%_of_biaxial_strain": {"(0 0 1)": {"HSE06": -102, "DD-r²SCAN": -119, "r²SCAN": -116}}, "meV_per_%_of_strain_under_uniaxial_stress": {"[1 0 0]": {"HSE06": -69, "DD-r²SCAN": -77, "r²SCAN": -75}, "[1 1 0]": {"HSE06": -31, "DD-r²SCAN": -29, "r²SCAN": -26}, "[0 1 0]": {"HSE06": -45, "DD-r²SCAN": -45, "r²SCAN": -44}}}}], "levels": [{"transition": "(+1/0)", "notes": ["These charges' lowest forms are different centres, on unlike sites, along unlike axes or with their parts exchanged. So this level and its shifts hold only if the defect can move from one to the other."], "above_the_valence_band_eV": {"HSE06": 2.96, "DD-r²SCAN": 4.57, "r²SCAN": 2.08}, "growth_of_its_distance_from_the_valence_band_meV_per_GPa": {"HSE06": 205, "DD-r²SCAN": 176, "r²SCAN": 141}, "growth_of_its_distance_from_the_conduction_band_meV_per_GPa": {"HSE06": -100, "DD-r²SCAN": -47, "r²SCAN": -48}}, {"transition": "(0/-1)", "notes": ["These charges' lowest forms are different centres, on unlike sites, along unlike axes or with their parts exchanged. So this level and its shifts hold only if the defect can move from one to the other."], "above_the_valence_band_eV": {"HSE06": 3.69, "DD-r²SCAN": 5.54, "r²SCAN": 2.92}, "growth_of_its_distance_from_the_valence_band_meV_per_GPa": {"HSE06": 27, "DD-r²SCAN": 20, "r²SCAN": 26}, "growth_of_its_distance_from_the_conduction_band_meV_per_GPa": {"HSE06": 78, "DD-r²SCAN": 109, "r²SCAN": 67}}], "agreement_of_the_methods": "Each of the defect's volumes and slopes has 3 methods. Of the 21 that aren't close to zero, they agree on every sign, and their range is a median 25% of the largest size. They agree on the order of the charges' volumes.", "series_in_HSE06": {"hydrostatic_pressure": {"volume_change_%": [-1.5, 0.0, 1.5], "pressure_GPa": [0.52, 0.0, -0.45], "band_gap_eV": [7.754, 7.702, 7.649], "charge_+1": {"change_in_formation_energy_meV": [-32, 0, 49], "the_same_at_the_conduction_band_meV": [19, 0, -4], "mean_distance_from_N_to_its_1_nearest_S_Å": [1.732, 1.736, 1.741], "mean_distance_from_S_to_its_1_nearest_N_Å": [1.732, 1.736, 1.741]}, "charge_0": {"change_in_formation_energy_meV": [62, 0, -58], "mean_distance_from_N_to_its_2_nearest_Si_Å": [1.689, 1.69, 1.691], "mean_distance_from_S_to_its_2_nearest_Si_Å": [2.094, 2.097, 2.1]}, "charge_-1": {"change_in_formation_energy_meV": [75, 0, -74], "mean_distance_from_N_to_its_2_nearest_Si_Å": [1.613, 1.613, 1.612], "mean_distance_from_S_to_its_2_nearest_Si_Å": [2.099, 2.102, 2.105]}, "(+1/0)_between_different_centres_above_the_valence_band_eV": [3.05, 2.956, 2.849], "(0/-1)_between_different_centres_above_the_valence_band_eV": [3.701, 3.688, 3.672]}, "biaxial_strain_on_(0 0 1)": {"strain_%": [-2.0, -1.0, 0.0, 1.0, 2.0], "stress_GPa": [-1.82, -0.88, 0.0, 0.78, 1.53], "volume_change_per_unit_strain": 1.85, "band_gap_eV": [7.834, 7.768, 7.702, 7.633, 7.55], "rise_of_the_valence_top_beyond_its_mean_slope_meV": [-1, -1, 0, 4, 21], "charge_+1": {"change_in_formation_energy_meV": [-151, -82, 0, 101, 240], "the_same_at_the_conduction_band_meV": [-19, -16, 0, 32, 88], "mean_distance_from_N_to_its_1_nearest_S_Å": [1.725, 1.731, 1.736, 1.743, 1.75], "mean_distance_from_S_to_its_1_nearest_N_Å": [1.725, 1.731, 1.736, 1.743, 1.75]}, "charge_0": {"change_in_formation_energy_meV": [190, 92, 0, -87, -169], "mean_distance_from_N_to_its_2_nearest_Si_Å": [1.688, 1.689, 1.69, 1.691, 1.693], "mean_distance_from_S_to_its_2_nearest_Si_Å": [2.089, 2.093, 2.097, 2.101, 2.104]}, "charge_-1": {"change_in_formation_energy_meV": [214, 104, 0, -102, -212], "mean_distance_from_N_to_its_2_nearest_Si_Å": [1.614, 1.613, 1.613, 1.612, 1.611], "mean_distance_from_S_to_its_2_nearest_Si_Å": [2.094, 2.098, 2.102, 2.106, 2.11]}, "(+1/0)_between_different_centres_above_the_valence_band_eV": [3.296, 3.129, 2.956, 2.767, 2.546], "(0/-1)_between_different_centres_above_the_valence_band_eV": [3.712, 3.7, 3.688, 3.672, 3.645]}, "uniaxial_stress_along_[1 0 0]_unless_another_is_named": {"strain_%": [-1.0, 0.0, 1.0], "stress_GPa": [-0.8, 0.0, 0.8], "volume_change_per_unit_strain": 0.89, "band_gap_eV": [7.733, 7.702, 7.657], "rise_of_the_valence_top_beyond_its_mean_slope_meV": [0, 0, 13], "charge_+1": {"direction": ["[1 0 0]", null, "[0 1 0]"], "change_in_formation_energy_meV": [-72, 0, 16], "the_same_at_the_conduction_band_meV": [-41, 0, -29], "mean_distance_from_N_to_its_1_nearest_S_Å": [1.733, 1.736, 1.739], "mean_distance_from_S_to_its_1_nearest_N_Å": [1.733, 1.736, 1.739]}, "charge_0": {"direction": ["[0 1 0]", null, "[1 1 0]"], "change_in_formation_energy_meV": [33, 0, -56], "mean_distance_from_N_to_its_2_nearest_Si_Å": [1.69, 1.69, 1.691], "mean_distance_from_S_to_its_2_nearest_Si_Å": [2.096, 2.097, 2.1]}, "charge_-1": {"direction": ["[1 1 0]", null, "[1 0 0]"], "change_in_formation_energy_meV": [33, 0, -82], "mean_distance_from_N_to_its_2_nearest_Si_Å": [1.613, 1.613, 1.613], "mean_distance_from_S_to_its_2_nearest_Si_Å": [2.101, 2.102, 2.105]}, "(+1/0)_between_different_centres_above_the_valence_band_eV": [3.061, 2.956, 2.883], "(0/-1)_between_different_centres_above_the_valence_band_eV": [3.687, 3.688, 3.662]}}, "run_times": ["HSE06 relaxation and search for lower states of the perfect supercell, in the DFT code (144 atoms): 24 s on one H200.", "HSE06 relaxation and search for lower states, in the DFT code, 3 runs (144 atoms): 26 to 28 s each on one H100.", "HSE06 relaxations and searches for lower states under strain of the perfect supercell, in the DFT code, 2 runs (144 atoms): 36 to 37 s each on one H100.", "HSE06 relaxations and searches for lower states under strain of the perfect supercell, in the DFT code, 3 runs (144 atoms): 38 to 68 s each on one H200.", "HSE06 relaxations and searches for lower states under strain, in the DFT code, 3 runs (144 atoms): 139 to 190 s each on one H100.", "DD-r²SCAN relaxation and search for lower states of the perfect supercell, in the DFT code (144 atoms): 47 s on one H200.", "DD-r²SCAN relaxation and search for lower states, in the DFT code, 3 runs (144 atoms): 46 to 59 s each on one H100.", "r²SCAN relaxation and search for lower states of the perfect supercell, in the DFT code (144 atoms): 97 s on 8 vCPUs (AMD EPYC).", "r²SCAN relaxation and search for lower states, in the DFT code, 3 runs (144 atoms): 169 to 209 s each on 8 vCPUs (AMD EPYC 9755)."]}